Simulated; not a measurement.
{"series": "Adsorption of the compounds MH4 on bare C54-TiSi₂(001)", "what_changes": "the central atom M", "about": "These values are gathered from the members' own records, and the series may have further members that aren't given here. A pair of members is compared in the methods that have both. The methods disagree on it if two put it in opposite orders, each by more than any stated margin, and it's otherwise too close to tell if one is within that margin. Signs are counted likewise. A percentage is null where the mean size is within the margin. Agreement between methods doesn't show that they're right.", "quantities": [{"quantity": "adsorption energy, in eV", "methods_and_checks": ["Plane-wave PAW DFT, with one adsorbate in a periodic slab's cell. A learned potential proposed the poses, r²SCAN+rVV10 relaxed the best, and the other functionals took its lowest structure, which they relaxed again on metals and left as it was elsewhere, so another form may be lower in them. Each value is for the lowest structure found in which the adsorbate stays whole, counted from the clean slab and the free adsorbate, and is negative for binding. A member that reacted in every start, or in effect in its lowest structure, is missing. Reactions weren't searched for and no barrier was calculated, so a member with no remark on a lower product may be only metastable too. Members can also differ in their cell, as each one's coverage shows, and unlike surfaces in their slab's thickness and in how fully they're ended."], "members": [{"member": "CH4", "note": "0.6 per nm²; C partly bonded to the surface's Ti at 2.78 Å; counted from a metastable form of the clean slab; its class is unchecked against measurements", "r²SCAN+rVV10": -0.32, "rev-vdW-DF2": -0.28, "optB88-vdW": -0.31}, {"member": "SiH4", "note": "0.6 per nm²; H bonded to the surface's Ti at 1.85 Å; counted from a metastable form of the clean slab; its class is unchecked against measurements; its own record has a doubt", "r²SCAN+rVV10": -1.02, "rev-vdW-DF2": -0.95, "optB88-vdW": -0.98, "RPBE": -0.37}, {"member": "GeH4", "note": "0.6 per nm²; H bonded to the surface's Ti at 1.88 Å, with 2 Ge–H bonds much stretched; counted from a metastable form of the clean slab; the search also met a lower product of a reaction, at -1.32 eV in r²SCAN+rVV10; its class is unchecked against measurements; its own record has a doubt", "r²SCAN+rVV10": -0.58, "rev-vdW-DF2": -0.52, "RPBE": 0.11}], "agreement": {"margin": 0.05, "all methods": {"on_each_member's_sign": {"agree": 2, "disagree": 1}, "on_each_pair's_order": {"agree": 3, "disagree": 0}}, "rev-vdW-DF2 against r²SCAN+rVV10": {"on_each_member's_sign": {"agree": 3, "disagree": 0}, "on_each_pair's_order": {"agree": 3, "disagree": 0}, "mean_difference": 0.0567, "mean_absolute_difference_as_percent_of_the_mean_size": 8.9, "mean_absolute_difference_in_changes_between_members_as_percent_of_their_mean_size": 4.3}, "optB88-vdW against r²SCAN+rVV10": {"on_each_member's_sign": {"agree": 2, "disagree": 0}, "on_each_pair's_order": {"agree": 1, "disagree": 0}, "mean_difference": 0.025, "mean_absolute_difference_as_percent_of_the_mean_size": 3.7, "mean_absolute_difference_in_changes_between_members_as_percent_of_their_mean_size": 4.3}, "RPBE against r²SCAN+rVV10": {"on_each_member's_sign": {"agree": 1, "disagree": 1}, "on_each_pair's_order": {"agree": 1, "disagree": 0}, "mean_difference": 0.67, "mean_absolute_difference_as_percent_of_the_mean_size": 83.8, "mean_absolute_difference_in_changes_between_members_as_percent_of_their_mean_size": 9.1}}}]}